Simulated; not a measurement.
{"property": "nucleation of a metal on a surface: a small cluster, flat against heaped", "metal": "Pt", "atoms": 4, "substrate": "TiN(111), with a full layer of O in the places of the next N", "series": ["Pt clusters on TiN(111), with a full layer of O in the places of the next N, by the number of atoms", "Clusters of 4 atoms on TiN(111), with a full layer of O in the places of the next N, by the metal", "Clusters of 4 Pt atoms, by the substrate"], "slab": "The slab was cut from the bulk crystal, with 7 atomic layers, of which 4 are Ti. The lowest 3 are held at the bulk's places. A held layer of O covers its back. Its cell has 108 atoms. The full, ordered layer is an idealised ending.", "method": "Plane-wave PAW DFT, with a dipole correction, a 3×3 k-mesh and 0.15 eV of Gaussian smearing, from which the energies are extrapolated to none. r²SCAN+rVV10 (cutoff 570 eV) chose the structures. RPBE (510 eV) and PBEsol (510 eV) relaxed those again wherever they give a value, with no wider search. All are on r²SCAN+rVV10's lattice. In the DFT code each final energy had a search for lower electronic states with collinear spins, which doesn't try every magnetic order. There is no spin–orbit, zero-point or thermal term, and no vibrations were calculated. The free atom is in each method's lowest state, which needn't be the real atom's.", "search": "The learned potentials PET-MAD-S v1.6.0 and PET-OMat-S v1.0.0 (with D3) and a third one relaxed 486 random, grown and altered starts, and any that split or came within 4.3 Å of its periodic image was dropped. r²SCAN+rVV10 at 450 eV on a 2×2 k-mesh shifted off Γ began to relax 24 of their low structures, and went on with 8, of which 4 had the full settings. A potential also chose some of the relaxations' steps, but every structure here ends on DFT's own forces (at most 0.06 eV/Å, or 0.08 in the other relaxed methods).", "definitions": "A cluster is heaped if an atom sits on top of others, or stands over 1.2 Å above one and clearly further from the slab, so an upright one counts. Any other is called flat, and can be tilted, puckered or even three-dimensional. Either may be a saddle. One under which a bond of the slab has parted counts apart, as reacted. Reactions, alloying and defects weren't searched for. But for their difference, the energies are of the lower of flat and heaped, and a positive binding is a gain.", "known_errors": "This method missed our own marks against measurements. In r²SCAN+rVV10, dimers' binding on metals had a median error of 47% (0.09 eV; always guessing the measured median gives 34%), too strong in 6 of 14, with the right sign in 10 of 11 changes over 0.1 eV. Lone atoms' binding, nearly all on metals, had a median error of 26% (0.53 eV; always guessing the measured median gives 15%), too strong in 21 of 26, with the right sign in 48 of 62 changes over 0.1 eV. Whether the flat cluster of six is the lower gave the observed wetting in 50 of 59 pairs, and wrongly said 'wets' in 9 and 'does not wet' in 0, while guessing that metals alone are wetted gets 50. No nitride, silica or passivated face was among these. A search of twice the effort from another seed, on 25 random pairs of this sort, ended over 0.1 eV lower for 8 of 129 structures and as much higher for 1 (by at most 1.2 eV, or 11% of that one's binding against free atoms). It found 6 forms that the first hadn't, and missed 3. With a denser mesh (and a metal one layer thicker) or a wider sheet, the binding per atom of 12 clusters of four against free atoms moved by at most 0.09 eV (2%). Heaped less flat moved by at most 0.11 eV (10% of its mean size), but for one case whose new search missed the lowest heap, by 2.0 eV.", "doubts": ["Some of these results are doubtful; see the notes after them."], "energies_eV": {"binding per atom, against lone adatoms": {"r²SCAN+rVV10": 1.89, "PBEsol": 1.85}, "binding of the last atom, against a lone adatom": {"r²SCAN+rVV10": 2.78, "PBEsol": 2.53}, "energy per atom over the bulk metal": {"r²SCAN+rVV10": 2.43, "RPBE": 2.01, "PBEsol": 2.53}, "binding per atom, against free atoms": {"r²SCAN+rVV10": 3.68, "RPBE": 2.82, "PBEsol": 3.88}, "binding against two clusters, of 2 and 2 atoms": {"r²SCAN+rVV10": 4.29, "RPBE": 3.81, "PBEsol": 3.98}}, "agreement_on_the_sign": {"binding per atom, against lone adatoms": "all 2 methods agree"}, "forms_not_found": {"flat": "Of the flat structures that r²SCAN+rVV10 followed, 8 became heaped and 1 reacted with the surface."}, "reacted_over_the_lowest_intact_in_r²SCAN+rVV10_eV": -0.71, "structures_in_r²SCAN+rVV10": {"surface_cell_ang": [[10.35, 0.0], [-5.17, 8.96]], "heaped": {"shape": "three-dimensional", "raised_atoms": 1, "distances_between_neighbours_ang": [2.53, 2.53, 2.53, 2.54, 2.54, 2.54], "each_atom's_nearest_in_the_slab_ang": ["O 2.09", "O 2.09", "O 2.09", "O 4.50"], "heights_over_the_clean_slab's_highest_atom_but_H_ang": [2.13, 2.13, 2.13, 4.2], "largest_move_of_a_slab_atom_but_H_ang": 0.11, "bader_charge_e": 0.71, "atoms'_Hirshfeld_moments_muB": [0.9, 0.9, 0.9, 0.2], "moment_of_the_cell_muB": 2.8, "work_function_eV": 4.85, "binding_within_the_cluster_lifted_off_and_frozen_eV": 11.04, "binding_of_that_frozen_cluster_to_the_slab_eV": 3.67, "distance_to_its_periodic_image_ang": 8.2, "atoms_from_its_middle_ang": ["Pt 1.47 0.00 -0.52", "Pt -0.73 -1.27 -0.52", "Pt -0.73 1.27 -0.52", "Pt 0.00 0.00 1.55"], "nearest_slab_atoms_ang": ["O 1.81 0.00 -2.58", "O -0.90 -1.56 -2.58", "O -0.90 1.56 -2.58"]}, "reacted": {"shape": "three-dimensional", "distances_between_neighbours_ang": [2.46, 2.47, 2.51, 3.29], "each_atom's_nearest_in_the_slab_ang": ["O 2.08", "O 2.00", "Ti 2.45", "Ti 2.57"], "heights_over_the_clean_slab's_highest_atom_but_H_ang": [1.71, 1.62, 3.36, 3.07], "slab_bonds_parted": {"N–Ti": 3, "Ti–Ti": 3}, "largest_move_of_a_slab_atom_but_H_ang": 2.01, "bader_charge_e": -0.81, "atoms'_Hirshfeld_moments_muB": [0.0, 0.1, 0.5, 0.4], "moment_of_the_cell_muB": 1.0, "work_function_eV": 5.0, "distance_to_its_periodic_image_ang": 6.4, "atoms_from_its_middle_ang": ["Pt 1.71 -1.28 -0.73", "Pt -2.48 0.49 -0.82", "Pt -0.80 0.03 0.92", "Pt 1.57 0.76 0.63"], "nearest_slab_atoms_ang": ["O -3.62 0.65 -2.46", "O 1.76 -2.55 -2.39", "Ti -0.03 0.48 -1.36", "Ti 2.45 -0.82 -3.10", "Ti -2.44 -0.80 -3.22", "O 1.67 0.81 -2.49", "O -0.70 -1.00 -2.44", "Ti -2.36 2.02 -3.22", "O -0.67 2.18 -2.34", "O 4.31 -0.89 -2.48"]}}, "lone_adatom": {"binding_against_the_free_atom_eV": {"r²SCAN+rVV10": 1.79, "PBEsol": 2.03}, "in_r²SCAN+rVV10": {"each_atom's_nearest_in_the_slab_ang": ["O 1.94"], "heights_over_the_clean_slab's_highest_atom_but_H_ang": [1.72], "largest_move_of_a_slab_atom_but_H_ang": 0.29, "bader_charge_e": 0.16, "atoms'_Hirshfeld_moments_muB": [0.0], "moment_of_the_cell_muB": 0.0, "work_function_eV": 4.93}}, "free_atom's_unpaired_electrons": {"r²SCAN+rVV10": 2.0, "RPBE": 2.0, "PBEsol": 2.0}, "bulk_metal_cohesive_energy_eV": {"r²SCAN+rVV10": 6.11, "RPBE": 4.83, "PBEsol": 6.41}, "clean_slab_in_r²SCAN+rVV10": {"work_function_eV": 5.64}, "other_runs": "Those of the lone adatom, the clean slab and the other references are in this pair's record of two atoms, and each smaller cluster's in its own.", "notes_on_the_results": {"doubts": ["With 4 Pt a learned potential gave a lower structure that came too near its periodic image, such as an endless chain, so a larger cell may hold a lower and longer shape.", "With 1, 2, 3 and 4 Pt a reacted structure lies lower in r²SCAN+rVV10, so the intact ones that the energies use are only metastable.", "The program questioned the state or energy of the free atom in PBEsol (fractionally_occupied_shell)."]}, "run_times": ["relaxations with a learned potential, and not DFT, 5 runs (112 atoms): 1 to 21 s each on one shared H100.", "search for a cluster's structures on the learned potential PET-MAD-S v1.6.0 (112 atoms): 687 s on 8 vCPUs (AMD EPYC).", "search for a cluster's structures on the learned potential PET-OMat-S v1.0.0 (112 atoms): 446 s on 8 vCPUs (AMD EPYC).", "r²SCAN+rVV10 points of a first look at a cluster, in the DFT code, 8 runs (112 atoms): 84 to 300 s each on 8 vCPUs (AMD EPYC, Intel Xeon).", "r²SCAN+rVV10 points of a first look at a cluster (first steps chosen on PET-MAD-S v1.6.0, corrected to them), in the DFT code, 5 runs (112 atoms): 101 to 192 s each on 8 vCPUs (AMD EPYC, AMD EPYC 9755).", "r²SCAN+rVV10 points of a first look at a cluster (first steps chosen on PET-OMat-S v1.0.0, corrected to them), in the DFT code, 11 runs (112 atoms): 111 to 344 s each on 8 vCPUs (AMD EPYC, AMD EPYC 9755, Intel Xeon).", "r²SCAN+rVV10 points that relax a cluster (first steps chosen on PET-MAD-S v1.6.0, corrected to them), in the DFT code (112 atoms): 486 s on 8 vCPUs (AMD EPYC).", "r²SCAN+rVV10 points that relax a cluster (first steps chosen on PET-OMat-S v1.0.0, corrected to them), in the DFT code, 2 runs (112 atoms): 335 to 447 s each on 8 vCPUs (AMD EPYC).", "r²SCAN+rVV10 points that relax a cluster, with the search for lower states, in the DFT code, 5 runs (112 atoms): 1,141 to 4,344 s each on 32 vCPUs (AMD EPYC 9755, Intel Xeon).", "r²SCAN+rVV10 points that relax a cluster, with the search for lower states (first steps chosen on PET-MAD-S v1.6.0, corrected to them), in the DFT code (112 atoms): 2,290 s on 32 vCPUs (Intel Xeon).", "RPBE points that relax a cluster, with the search for lower states (first steps chosen on PET-MAD-S v1.6.0, corrected to them), in the DFT code (112 atoms): 779 s on 32 vCPUs (AMD EPYC 9755).", "PBEsol points that relax a cluster, with the search for lower states (first steps chosen on PET-MAD-S v1.6.0, corrected to them), in the DFT code (112 atoms): 570 s on 32 vCPUs (Intel Xeon).", "r²SCAN+rVV10 single points of a cluster lifted off its slab, with the search for lower states, in the DFT code (4 atoms): 753 s on 8 vCPUs (AMD EPYC 9755)."]}